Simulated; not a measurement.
{"formula": "Ba3Sr2Ti5O15", "space_group": "C2/m", "property": "the electronic and static permittivities, Born charges and optical vibrations at Γ", "method": {"name": "the dielectric response, starting from the crystal as relaxed in PBE", "program": "our DFT code", "run_in": "PBE", "as_run": ["Our DFT code calculated the response to a field and the vibrations at Γ by perturbation theory in PBE, for the relaxed crystal."], "by_quantity": ["birefringence: PBE, of the electrons alone, at long wavelengths; in size", "refractive index: PBE, of the electrons alone, at long wavelengths"], "in_general": "Perturbation theory gives the electronic permittivity and, except in most magnets, the Born charges. Where it can't take the ground state's functional, another stands in. Harmonic vibrations give the ions' part. Against measurements, r²SCAN's electronic permittivity was typically 5% off (HSE06's 2%), at worst 31% high or 66% low, and the top frequency 3%. Across 120 crystals, r²SCAN's static permittivity was typically 4% off below 20, and 21% above. Our DFT code gives the electrons' response and force constants. A repeat uses VASP. Our own scripts take slopes where runs give only forces or Berry phases, impose symmetry and sum rules, find the modes, and apply Gonze and Lee's formulas.", "caveats": ["The real crystal has Ba and Sr at random. This is an ordered model of it, in a supercell of five formula units, which isn't cubic."]}, "notes": ["Our DFT code calculated the response to a field and the vibrations at Γ by perturbation theory in PBE, for the relaxed crystal."], "caution": "Some of these results are doubtful; see the notes after them.", "structure": {"cell": {"a": 16.904, "b": 5.64, "c": 6.907, "beta": 105.79}, "sites": [["Ba", "2a", 0, 0, 0], ["Ba", "4i", 0.4002, 0, 0.6014], ["Sr", "4i", 0.1997, 0, 0.8008], ["Ti", "2c", 0, 0, 0.5], ["Ti", "4i", 0.2011, 0, 0.3], ["Ti", "4i", 0.3979, 0, 0.0994], ["O", "2b", 0, 0.5, 0], ["O", "4f", 0.25, 0.25, 0.5], ["O", "4i", 0.1005, 0, 0.3992], ["O", "4i", 0.2994, 0, 0.1992], ["O", "8j", 0.0522, 0.2476, 0.7001], ["O", "8j", 0.1531, 0.2504, 0.0972]], "relaxed_in": "PBE", "starting_structure": "a guess, made by putting Sr on some of the Ba sites of a supercell of BaTiO3"}, "values": {"electronic_permittivity": 6.55, "static_permittivity": null, "refractive_index": 2.56, "birefringence": 0.002, "lowest_optical_vibration_at_Γ_in_cm⁻¹": -204, "highest_vibration_at_Γ_without_the_longitudinal_shift_in_cm⁻¹": 733, "highest_vibration_at_Γ_with_the_longitudinal_shift_in_cm⁻¹": 733}, "notes_on_the_results": {"notes": ["Electronic permittivity ε∞, with the ions held: 6.55 along b, and from 6.55 to 6.56 in the plane of a and c, with a mean of 6.55. Well below the gap and above the vibrations, the mean gives a refractive index of 2.560, and the birefringence is 0.002.", "Born charges in e, as means over directions, with their range over an element's sites: Ba +2.75, Sr +2.57, Ti +7.33 to +7.40, O −3.38 to −3.33.", "The static permittivity is too unsure to count as a result. A vibration at Γ is imaginary, at 204i cm⁻¹, so in PBE the crystal would distort, unless zero-point motion or heat holds it. The ions' response holds only at a minimum. Moving the atoms along the vibration at 204i cm⁻¹ would lower the space group to C2. From the electrons and the real vibrations alone, the static permittivity would be 9.03 along b, and from 9.04 to 9.21 in the plane of a and c, with a mean of 9.09.", "Optical vibrations at Γ, without the longitudinal shift, run from 204i to 733 cm⁻¹, and number 72. Other imaginary ones lie at 204i and 202i cm⁻¹. The lowest one's kinetic energy is 57% O and 43% Ti, and the highest one's 97% O. With the field that a long polar wave brings, the polar vibrations reach 732 cm⁻¹ at most, so the highest frequency is still the 733 of one that isn't polar.", "By site, the lowest vibration's kinetic energy is 19% O5, 17% Ti2, 17% O6 and 17% Ti3."], "on_the_method": {"caveats": ["The static permittivity is too unsure to count as a result. A vibration at Γ is imaginary, at 204i cm⁻¹, so in PBE the crystal would distort, unless zero-point motion or heat holds it.", "Other imaginary ones lie at 204i and 202i cm⁻¹."]}}, "run_times": {"this_calculation": ["Our DFT code, PBE DFPT Γ-point phonons, permittivity and Born charges with their ground state (25 atoms, 48 k-points, 320-point k-mesh for the field's response in a reduced basis): 27 min on 16 vCPUs (AMD EPYC)."]}}